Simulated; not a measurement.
{"title": "Diffusion of Cl through RuAl, as an interstitial", "series": ["Cl in intermetallic compounds, between the sites", "Light impurities in RuAl, between the sites"], "method": "Plane-wave PAW DFT in VASP 6.6.1, in a neutral periodic cell of the ideal crystal, of fixed size, with no spin–orbit coupling. The supercells have no spin, though PBEsol tested the guest's main structures for a moment. The learned potentials PET-MAD-S 1.6 and PET-OMat-S 1.0 proposed structures and shaped the optimiser's steps, and give none of the values. r²SCAN relaxed them with quicker settings: a coarse 2×2×2 k-mesh, a smearing of 0.2 eV, a cutoff of 400 eV, and softer PAW datasets, some with fewer semicore shells. Those also gave the guest's force constants, by central differences with the host held still. Its final energies are single points at 500 eV, with the recommended or harder datasets, on a 5×5×5 mesh in the coarse mesh's density (Harris's energy), extrapolated from a smearing of 0.1 eV to none. For those each structure was given any symmetry that it had within 0.1 Å, and stretched to those datasets' lattice, which was relaxed at 800 eV. r²SCAN+rVV10, PBEsol and RPBE gave single points at those structures on the coarse mesh, stretched to each one's own lattice (for r²SCAN+rVV10 only to first order, by the pressure), and take r²SCAN's correction for the mesh and its force constants. Each relaxed its own gases and elements.", "search": "Between them the potentials found 6 forms and tried 26 paths. r²SCAN's runs on those that could matter numbered 3 for single points, 1 for relaxations and 2 for searches for saddles. Each new saddle that converged was followed down to its ends. Twenty random cases were searched again, harder and from another seed but with the same potentials. They gave no path that was over 0.02 eV (1%) lower. The guest may push out a host atom that stays near, but the crystal has no other defect. In a real film, grain boundaries are often much faster than the lattice.", "definitions": "A migration barrier is the highest saddle of the lowest path found on which the guest can travel without end in those directions, over its lowest form. Directions are on the conventional cell's three axes. The diffusivity is a lone interstitial's, from harmonic transition-state theory for each hop found, summed over the crystal's network of them. It counts only the guest's own vibrations, and leaves out the host's, tunnelling, recrossing, expansion, melting and changes of phase. The theory fails where a barrier is under a few kT, and an error of 0.1 eV is 0.75 decades at 400 °C. The activation energy and D₀ are those of the tangent to ln D against 1/kT. The permeability is the interstitials' steady flux times a film's thickness, with 1 bar of each named gas on one side and no guest on the other. It assumes a dilute solution, surfaces in equilibrium with the gases, and that no compound of the guest forms, so under a reactive gas it's only a coefficient, to be scaled down to the guest's real activity. A relaxation volume is the defect's swelling of the crystal at a fixed shape: the rise in the cell's pressure times its volume, over the bulk modulus for an even scaling of the perfect crystal. A free crystal's can differ much where the crystal is anisotropic or its atoms shift under pressure, and a small one even in sign. The strain energy is roughly what the even swelling would release, and hasn't been taken off.", "known_errors": "We found no sound measurement for this sort of guest and host, so these values are unchecked. In tests, a still finer mesh moved barriers by up to 0.04 eV (3%) in eight cases, harder datasets at 600 eV by up to 0.01 eV (1%) in six, and a self-consistent density by as much in five. The fine mesh's own correction can be 0.2 eV (about 10%), so the path that the coarse one chose may not be quite the lowest. The cell's size wasn't tested. Relaxation volumes come from the coarse mesh, and were up to 12% off for five interstitials, and probably about 20% for copper's vacancy, though one doubtful test gave 50%. A hop that seemed to lie well under the highest had only one single point, which can miss its top.", "doubts": ["Some of these results are doubtful; see the notes after them."], "host": {"name": "RuAl", "structure": "CsCl type", "space_group": "Pm-3m (221)", "r²SCAN lattice constants, Å": [2.983, 2.983, 2.983], "r²SCAN bulk modulus, under a uniform stretch with no relaxation, GPa": 222, "supercell": "108 sites, about 13 Å or more from their images", "formation energy, eV per atom": {"r²SCAN": -0.72, "r²SCAN+rVV10": -0.71, "PBEsol": -0.63, "RPBE": -0.64}, "r²SCAN mean Bader charges, e": {"Ru": -2.05, "Al": 2.05}}, "traps": "In r²SCAN, the Al vacancy binds this guest by 4.17 eV. That vacancy isn't a plain one: when alone a host atom takes another element's site. In r²SCAN, the Ru vacancy binds this guest by 3.53 eV. With vacancies in equilibrium, r²SCAN has at most about 10^-15 of the guests as interstitials at 400 °C. So a measured diffusivity would be that much lower, unless the guest moves faster with vacancies, which wasn't calculated. Such traps lower the effective diffusivity, but not the steady permeation by interstitials.", "values": {"migration barrier in all three dimensions, eV": {"static": {"r²SCAN": 1.44, "r²SCAN+rVV10": 1.46, "PBEsol": 1.4, "RPBE": 1.21}, "with zero-point energies": {"r²SCAN": 1.42, "r²SCAN+rVV10": 1.45, "PBEsol": 1.38, "RPBE": 1.19}}, "agreement": "r²SCAN, r²SCAN+rVV10, PBEsol and RPBE put the lowest static barrier from 1.21 to 1.46 eV, a spread of 17% of r²SCAN's value.", "diffusivity": {"log₁₀ D, with D in m²/s": {"100 °C": {"r²SCAN": -25.6, "r²SCAN+rVV10": -26.0, "PBEsol": -25.2, "RPBE": -22.5}, "400 °C": {"r²SCAN": -17.0, "r²SCAN+rVV10": -17.2, "PBEsol": -16.7, "RPBE": -15.3}, "800 °C": {"r²SCAN": -13.0, "r²SCAN+rVV10": -13.1, "PBEsol": -12.8, "RPBE": -11.9}}, "activation energy at 400 °C, eV": {"r²SCAN": 1.43, "r²SCAN+rVV10": 1.46, "PBEsol": 1.4, "RPBE": 1.21}, "log₁₀ D₀ at 400 °C, with D₀ in m²/s": {"r²SCAN": -6.3, "r²SCAN+rVV10": -6.3, "PBEsol": -6.3, "RPBE": -6.3}}, "log₁₀ of the permeability, in atoms m⁻¹ s⁻¹": {"under Cl₂": {"100 °C": {"r²SCAN": -64.6, "r²SCAN+rVV10": -63.3, "PBEsol": -61.5, "RPBE": -65.9}, "400 °C": {"r²SCAN": -27.9, "r²SCAN+rVV10": -27.2, "PBEsol": -26.2, "RPBE": -28.6}, "800 °C": {"r²SCAN": -10.8, "r²SCAN+rVV10": -10.4, "PBEsol": -9.8, "RPBE": -11.3}}, "under HCl and H₂": {"100 °C": {"r²SCAN": -77.9, "r²SCAN+rVV10": -76.5, "PBEsol": -74.3, "RPBE": -78.3}, "400 °C": {"r²SCAN": -35.5, "r²SCAN+rVV10": -34.7, "PBEsol": -33.5, "RPBE": -35.7}, "800 °C": {"r²SCAN": -15.7, "r²SCAN+rVV10": -15.2, "PBEsol": -14.5, "RPBE": -15.9}}}}, "the lowest form, in r²SCAN": {"form": "The guest lies 1.49 Å from the nearest site, which is one of Al.", "guest's nearest atoms' distances, Å": {"Al": [2.11, 2.11], "Ru": [2.23, 2.23, 2.23, 2.23]}, "guest's Bader charge, e": -1.03, "guest's Bader volume, Å³": 13.3, "quanta of the guest's vibrations, meV": [47, 47, 48], "relaxation volume, Å³": 20.8, "strain energy of the fixed cell, eV": 0.21, "atoms around the guest (x y z from it, Å)": "Al 0.00 0.00 -2.11; Al 0.00 0.00 2.11; Ru -1.58 -1.58 0.00; Ru 1.58 1.58 0.00; Ru 1.58 -1.58 0.00; Ru -1.58 1.58 0.00; Al -3.00 0.00 1.56; Al 0.00 -3.00 1.56; Al 3.00 0.00 -1.56; Al 0.00 3.00 -1.56; Al 3.00 0.00 1.56; Al 0.00 3.00 1.56; Al -3.00 0.00 -1.56; Al 0.00 -3.00 -1.56"}, "the highest saddle for travel in all three dimensions, in r²SCAN": {"on a hop in which": "the guest moves 2.11 Å", "form": "The guest lies 1.52 Å from the nearest site, which is one of Al.", "guest's nearest atoms' distances, Å": {"Al": [2.09, 2.44, 2.44], "Ru": [2.16, 2.16]}, "guest's Bader charge, e": -1.07, "guest's Bader volume, Å³": 14.7, "quanta of the guest's vibrations across the path, meV": [50, 55], "relaxation volume, Å³": 24.3, "strain energy of the fixed cell, eV": 0.28, "atoms around the guest (x y z from it, Å)": "Al 0.00 -1.47 -1.47; Ru -2.03 0.53 0.53; Ru 2.03 0.53 0.53; Al 0.00 -1.19 2.13; Al 0.00 2.13 -1.19; Al 0.00 1.99 1.99; Ru 1.50 -2.53 0.42; Ru -1.50 -2.53 0.42; Ru 1.50 0.42 -2.53; Ru -1.50 0.42 -2.53; Al -3.02 -1.18 -1.18; Al 3.02 -1.18 -1.18"}, "path": {"about": "These hops can be repeated without end, with any steps between forms that differ by under 0.35 Å, which are taken to have no barrier and aren't listed. Energies here are r²SCAN's with the quicker settings, which can be 0.1 eV or more off, over form A, which is the lowest. A form with no energy wasn't fully relaxed in DFT, and its shape may be a learned potential's.", "forms": {"A": {"energy, eV": 0.0, "form": "The guest lies 1.49 Å from the nearest site, which is one of Al.", "guest's nearest atoms' distances, Å": {"Al": [2.11, 2.11], "Ru": [2.23, 2.23, 2.23, 2.23]}}}, "hops": [{"from": "A", "to": "A", "in which": "the guest moves 2.11 Å", "top, eV": 1.39}]}, "notes_on_the_results": {"doubts": ["The fixed cell holds 0.28 eV of strain with the highest saddle, and in a larger one its energy would probably be lower by half of that or more."]}, "run_times": ["a perfect crystal, relaxed in r²SCAN in VASP, 4 runs (1 to 2 atoms): 42 to 171 s each on 32 vCPUs (AMD EPYC, Intel Xeon).", "a perfect crystal, relaxed in PBEsol in VASP, 3 runs (1 to 2 atoms): 27 to 61 s each on 32 vCPUs (AMD EPYC).", "a perfect crystal, relaxed in RPBE in VASP, 3 runs (1 to 2 atoms): 25 to 104 s each on 32 vCPUs (AMD EPYC).", "a perfect crystal, relaxed in r²SCAN+rVV10 in VASP, 3 runs (1 to 2 atoms): 52 to 169 s each on 32 vCPUs (AMD EPYC, Intel Xeon).", "a reference gas, relaxed in r²SCAN in VASP, with its vibrations, 3 runs (2 atoms): 197 to 272 s each on 16 vCPUs (AMD EPYC).", "a reference gas, relaxed in PBEsol in VASP, with its vibrations, 3 runs (2 atoms): 118 to 195 s each on 16 vCPUs (AMD EPYC).", "a reference gas, relaxed in RPBE in VASP, with its vibrations, 3 runs (2 atoms): 90 to 118 s each on 16 vCPUs (AMD EPYC).", "a reference gas, relaxed in r²SCAN+rVV10 in VASP, with its vibrations, 3 runs (2 atoms): 550 to 918 s each on 16 vCPUs (AMD EPYC).", "single points in r²SCAN and r²SCAN+rVV10 in VASP, with Bader charges by critic2, and r²SCAN's levels on the fine mesh, 3 runs (108 to 109 atoms): 3,642 to 6,648 s each on 32 vCPUs (AMD EPYC, Intel Xeon).", "a PBEsol single point in VASP, on the coarse mesh, 3 runs (108 to 109 atoms): 600 to 999 s each on 16 vCPUs (AMD EPYC).", "a RPBE single point in VASP, on the coarse mesh, 3 runs (108 to 109 atoms): 725 to 1,043 s each on 16 vCPUs (AMD EPYC, Intel Xeon).", "a search for forms and paths with the learned potential PET-MAD-S 1.6, which only proposes structures (109 atoms): 568 s on 8 vCPUs (AMD EPYC).", "a search for forms and paths with the learned potential PET-OMat-S 1.0, which only proposes structures (109 atoms): 359 s on 8 vCPUs (Intel Xeon).", "the choice of the next runs, with any further paths from the learned potential PET-MAD-S 1.6, 5 runs: 2 to 3 s each on 4 vCPUs (AMD EPYC, Intel Xeon).", "a r²SCAN single point in VASP, to screen a proposed structure, 3 runs (109 atoms): 816 to 926 s each on 16 vCPUs (AMD EPYC).", "a r²SCAN relaxation in VASP, with the guest's force constants (109 atoms): 2,778 s on 32 vCPUs (Intel Xeon).", "a r²SCAN search for a saddle in VASP, with the guest's force constants and a descent to its ends, 2 runs (109 atoms): 2,224 to 3,708 s each on 32 vCPUs (AMD EPYC).", "PBEsol single points in VASP, with and without spin, 2 runs (109 atoms): 961 to 1,179 s each on 16 vCPUs (AMD EPYC, Intel Xeon)."]}